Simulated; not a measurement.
{"material": "I4₁/amd HfSiO₄(101) on F-43m GaP(110)", "family": "junctions of semiconductors and insulators", "design": {"substrate": "GaP", "film": "HfSiO4", "fit": 1}, "method": "One abrupt interface between two stoichiometric slabs in vacuum, at 0 K, with the film strained to the substrate. Indices are on the axes of each space group's standard setting. Each crystal was relaxed beforehand in r²SCAN+rVV10 in VASP. The learned potential PET-MAD ranked its faces and endings, and with D3 chose the arrangement, and but for magnetic metals and some other magnets set the film's thinning and inner displacements and each slab's far face, which DFT holds as they are. r²SCAN+rVV10 in our DFT code (PAW, 480 eV, dipole correction) relaxed up to 6 Å on each side of the interface, and the same atoms of each slab alone, for up to three pairs of endings. The values are those of the pair with the highest work of separation less the cost of its two cuts, which is the potential's less what the bare slabs gain in DFT. Band edges are those of the unstrained bulk crystals in HSE06, plus any spin–orbit shift from r²SCAN in VASP, lined up by the atoms' potentials in each slab's middle, and followed to the interface along any field there.", "check_against_measurements": {"summary": "The valence offsets were compared with published measurements on 103 pairs, whatever face was measured, and the conduction offsets on 40, many of them derived from measured gaps. They were 0.91 and 0.93 eV off (root mean square). Half of the valence offsets were within 0.38 eV, but 19 missed by over 1 eV, and the worst by 3.9 eV. Sorted afterwards, those with a face that is said to be made neutral by a partly filled plane, or with a warning of a field, did no better than predicting no change, and those with a gap of over 6 eV were about 1.2 eV off. The work and the dipole are unchecked. About a fifth of the library was added after this comparison: most of its magnets, ordered alloys and semimetals, every crystal of over 24 atoms, and those with Pr, Nd or a noble gas.", "properties": {"valence offset": {"bar": "missed, with a mean error in a change of 0.92 eV, against a bar of 0.35 and 1.76 for predicting no change", "least_change_taken_as_resolved": "0.95 eV"}, "conduction offset": {"bar": "missed, with a mean error in a change of 0.70 eV, against a bar of 0.35 and 1.42 for predicting no change", "least_change_taken_as_resolved": "0.95 eV"}}}, "known_limit": "Our DFT code often warns that a k-mesh, which is shifted off Γ, lacks the crystal's symmetry. For 107 bulk crystals with that warning, the HSE06 gaps were within 0.1 eV of VASP's. Its effect on the slabs is untested.", "warnings": ["Nothing tests how far the two crystals would react in time, or whether this interface could be grown. Other faces, endings or oxygen contents can give very different values."], "substrate": {"formula": "GaP", "space_group": "F-43m", "lattice_lengths_A": [5.434, 5.434, 5.434], "face": "(110)", "cells_in_the_ending": 1, "outer_planes_before_relaxing": "GaP, GaP at 1.9 Å", "on_the_relaxed_bare_face": "each element's outermost atom lies at a depth of 0.0 Å for P and 0.6 Å for Ga", "hse06_gap_eV": 2.21, "r2scan_rvv10_gap_without_spin_orbit_coupling_eV": 1.79, "spin_orbit_coupling_included": true, "bare_ionisation_energy_eV": 5.75, "bare_electron_affinity_eV": 3.53}, "film": {"formula": "HfSiO4", "space_group": "I4_1/amd", "lattice_lengths_A": [6.557, 6.557, 5.963], "face": "(101)", "cells_in_the_ending": 1, "outer_planes_before_relaxing": "Hf, O₃ at 0.4 Å, SiO at 1.1 Å, SiO at 2.2 Å", "on_the_relaxed_bare_face": "each element's outermost atom lies at a depth of 0.0 Å for O, 0.3 Å for Hf and 0.8 Å for Si", "note": "The lattice lengths are the unstrained crystal's, and the bare levels the strained film's.", "hse06_gap_eV": 7.29, "r2scan_rvv10_gap_without_spin_orbit_coupling_eV": 6.06, "spin_orbit_coupling_included": true, "bare_ionisation_energy_eV": 7.59, "bare_electron_affinity_eV": 0.3}, "fit": "3 cells of HfSiO₄(101) on 4 of GaP(110), with [1-1-1] along [001], in 83.5 Å² and 260 atoms; the film is strained by +0.1% and −4.3% in the plane and +1.4% along its normal", "values": {"valence_offset_eV": -2.13, "conduction_offset_eV": 2.95, "work_of_separation_J_per_m2": 0.59, "shortest_distance_across_A": 2.0, "interface_dipole_eV": -0.29, "alignment": "straddling (type I), with the lower conduction edge in GaP and the higher valence edge in GaP"}, "standard_errors": {}, "definitions": {"valence_offset_eV": "The film's valence edge less the substrate's.", "conduction_offset_eV": "The film's conduction edge less the substrate's.", "work_of_separation_J_per_m2": "The energy to part the interface into two relaxed slabs, with the film still strained.", "shortest_distance_across_A": "The shortest distance between an atom of the substrate and one of the film.", "interface_dipole_eV": "How far joining raises the film's levels against the substrate's, from where a common vacuum level puts them."}, "search": ["the learned potential PET-MAD, with D3's dispersion, relaxed 32 placings, and has a work of separation of 0.55 J/m² for this one", "GaP ends, before relaxing and in one cell of its face, in GaP, GaP at 1.9 Å", "HfSiO₄ ends, before relaxing and in one cell of its face, in Hf, O₃ at 0.4 Å, SiO at 1.1 Å, SiO at 2.2 Å"], "other_endings": [], "bonding": "shortest distance across 2.00 Å (O–Ga, the film's atom first); contacts within 1.17 times their covalent radii and 0.7 Å of both atoms' shortest: O–Ga 2.4 per nm² at 2.00–2.02 Å, Hf–P 4.8 per nm² at 2.67–3.16 Å, Hf–Ga 1.2 per nm² at 3.41 Å", "structure": {"cell_A": [[0.0, 5.434, 0.0], [-15.371, 0.0, 0.0], [0.0, 0.0, 56.0]], "symbols": "Ga P Ga P Ga P Ga P Ga P Ga P Ga P Ga P Ga P Ga P Ga P Ga P Ga P Ga P Ga P Ga P Ga P Ga P Ga P Ga P Ga P Ga P Ga P Ga P Ga P Ga P Ga P Ga P Ga P Ga P Ga P Ga P Ga P Ga P Ga P Ga P Ga P Ga P Ga P Ga P Hf O O O O Si Si O O O O Hf Hf O O O O Si Si O O O O Hf Hf O O O O Si Si O O O O Hf Hf O O O O Si Si O O O O Hf Hf O O O O Si Si O O O O Hf Hf O O O O Si Si O O O O Hf Hf O O O O Si Si O O O O Hf Hf O O O O Si Si O O O O Hf Hf O O O O Si Si O O O O Hf Hf O O O O Si Si O O O O Hf Hf O O O O Si Si O O O O Hf Hf O O O O Si Si O O O O Hf Hf O O O O Si Si O O O O Hf Hf O O O O Si Si O O O O Hf Hf O O O O Si Si O O O O Hf", "substrate_atoms": 80, "positions_from_the_learned_potential_A": [[-9.61, 2.34, 8.22], [-11.53, 1.2, 7.62], [-11.53, 0.0, 9.67], [-9.61, 4.08, 9.76], [-9.61, 2.7, 11.68], [-11.53, 1.34, 11.65], [-11.53, 0.0, 13.58], [-9.61, 4.08, 13.58], [-9.61, 2.72, 15.5], [-11.53, 1.36, 15.5], [-11.53, 0.0, 17.43], [-9.61, 4.08, 17.43], [-9.61, 2.72, 19.35], [-11.53, 1.36, 19.35], [-11.53, 5.39, 21.18], [-9.58, 4.08, 21.21], [-9.56, 2.69, 23.09], [-11.52, 1.44, 22.99], [-11.45, 5.21, 24.5], [-9.78, 3.8, 25.1], [-5.77, 2.34, 8.22], [-7.69, 1.2, 7.62], [-7.69, 0.0, 9.67], [-5.77, 4.08, 9.76], [-5.76, 2.7, 11.68], [-7.69, 1.34, 11.65], [-7.69, 0.0, 13.58], [-5.76, 4.08, 13.58], [-5.76, 2.72, 15.5], [-7.69, 1.36, 15.5], [-7.69, 0.0, 17.43], [-5.76, 4.08, 17.43], [-5.76, 2.72, 19.35], [-7.69, 1.36, 19.35], [-7.67, 0.0, 21.29], [-5.77, 4.06, 21.27], [-5.86, 2.69, 23.2], [-7.73, 1.25, 23.29], [-7.86, 5.08, 25.15], [-5.9, 3.82, 25.24], [-1.93, 2.34, 8.22], [-3.85, 1.2, 7.62], [-3.84, 0.0, 9.67], [-1.92, 4.08, 9.76], [-1.92, 2.7, 11.68], [-3.84, 1.34, 11.65], [-3.84, 0.0, 13.58], [-1.92, 4.08, 13.58], [-1.92, 2.72, 15.5], [-3.84, 1.36, 15.5], [-3.84, 0.0, 17.43], [-1.92, 4.08, 17.43], [-1.92, 2.72, 19.35], [-3.84, 1.36, 19.35], [-3.84, 0.0, 21.29], [-1.92, 4.06, 21.31], [-1.89, 2.71, 23.28], [-3.89, 1.38, 23.24], [-3.97, 5.05, 24.79], [-1.82, 4.2, 25.11], [-13.46, 2.34, 8.22], [-0.01, 1.2, 7.62], [-0.0, 0.0, 9.67], [-13.45, 4.08, 9.76], [-13.45, 2.7, 11.68], [-0.0, 1.34, 11.65], [0.0, 0.0, 13.58], [-13.45, 4.08, 13.58], [-13.45, 2.72, 15.5], [0.0, 1.36, 15.5], [0.0, 0.0, 17.43], [-13.45, 4.08, 17.43], [-13.45, 2.72, 19.35], [0.0, 1.36, 19.35], [-0.01, 0.03, 21.32], [-13.47, 4.1, 21.23], [-13.43, 2.8, 23.18], [-15.31, 1.42, 23.27], [-15.1, 0.01, 25.15], [-13.29, 4.05, 25.14], [-3.33, 2.44, 48.1], [-1.95, 3.78, 48.38], [-5.06, 1.59, 48.38], [-4.52, 4.12, 47.81], [-2.23, 0.88, 47.44], [-6.4, 1.34, 47.54], [-4.45, 4.02, 46.24], [-3.5, 2.68, 46.08], [-6.29, 1.18, 45.87], [-3.89, 5.26, 45.4], [-5.81, 3.9, 45.4], [-2.43, 1.15, 45.08], [-5.6, 0.2, 44.06], [-4.15, 1.57, 43.67], [-2.24, 2.92, 43.66], [-1.74, 0.18, 43.41], [-4.57, 4.17, 42.91], [-3.63, 2.86, 42.86], [-1.63, 0.02, 41.81], [-5.81, 0.53, 41.75], [-3.52, 2.7, 41.25], [-6.23, 3.11, 40.97], [-3.01, 5.39, 40.98], [-4.79, 4.5, 40.64], [-2.79, 1.66, 39.56], [-6.47, 4.86, 39.22], [-4.57, 0.76, 39.21], [-4.06, 3.46, 38.94], [-1.76, 0.2, 38.44], [-5.95, 0.7, 38.38], [-3.95, 3.3, 37.33], [-3.01, 2.0, 37.28], [-5.84, 0.55, 36.78], [-3.43, 4.58, 36.5], [-5.33, 3.24, 36.5], [-1.99, 0.53, 36.16], [-5.11, 4.94, 35.08], [-3.67, 0.9, 34.75], [-1.76, 2.23, 34.74], [-6.38, 1.3, 34.46], [-4.08, 3.48, 33.96], [-3.15, 2.17, 33.91], [-6.26, 1.15, 32.86], [-5.33, 5.27, 32.81], [-3.07, 2.01, 32.32], [-5.77, 2.45, 32.06], [-2.53, 4.7, 32.04], [-4.31, 3.8, 31.68], [-2.34, 1.01, 30.67], [-6.0, 4.19, 30.33], [-4.07, 0.05, 30.23], [-3.68, 2.67, 29.99], [-6.39, 1.4, 29.58], [-5.48, 0.0, 29.45], [-3.48, 2.6, 28.37], [-2.37, 1.4, 28.32], [-5.61, 5.27, 27.89], [-3.13, 4.06, 27.86], [-4.69, 2.19, 27.42], [-6.54, 1.69, 27.52], [-13.58, 0.62, 48.1], [-12.2, 1.97, 48.38], [-15.31, 5.21, 48.38], [-14.76, 2.31, 47.81], [-12.48, 4.5, 47.44], [-1.28, 4.97, 47.54], [-14.7, 2.21, 46.24], [-13.75, 0.87, 46.08], [-1.16, 4.8, 45.87], [-14.14, 3.45, 45.4], [-0.69, 2.09, 45.4], [-12.67, 4.78, 45.08], [-0.47, 3.83, 44.06], [-14.4, 5.19, 43.67], [-12.49, 1.11, 43.66], [-11.99, 3.8, 43.41], [-14.81, 2.35, 42.91], [-13.88, 1.05, 42.86], [-11.87, 3.64, 41.81], [-0.69, 4.15, 41.75], [-13.77, 0.89, 41.25], [-1.11, 1.3, 40.97], [-13.26, 3.58, 40.98], [-15.04, 2.68, 40.64], [-13.03, 5.29, 39.56], [-1.35, 3.05, 39.22], [-14.81, 4.38, 39.21], [-14.31, 1.65, 38.94], [-12.01, 3.82, 38.44], [-0.83, 4.33, 38.38], [-14.19, 1.49, 37.33], [-13.25, 0.18, 37.28], [-0.72, 4.17, 36.78], [-13.68, 2.77, 36.5], [-0.2, 1.43, 36.5], [-12.23, 4.15, 36.16], [-15.35, 3.13, 35.08], [-13.91, 4.52, 34.75], [-12.01, 0.42, 34.74], [-1.26, 4.93, 34.46], [-14.33, 1.67, 33.96], [-13.39, 0.36, 33.91], [-1.14, 4.77, 32.86], [-0.2, 3.46, 32.81], [-13.29, 0.22, 32.29], [-0.64, 0.64, 32.08], [-12.78, 2.89, 32.05], [-14.55, 1.98, 31.67], [-12.58, 4.63, 30.57], [-0.93, 2.42, 30.39], [-14.32, 3.66, 30.3], [-13.98, 0.93, 29.8], [-1.19, 5.01, 29.66], [-0.34, 3.62, 29.51], [-13.78, 0.77, 28.16], [-12.87, 4.85, 28.26], [-0.35, 3.48, 27.94], [-13.07, 1.99, 27.46], [-15.07, 0.55, 27.08], [-1.55, 5.12, 27.59], [-8.45, 4.25, 48.1], [-7.07, 0.16, 48.38], [-10.18, 3.4, 48.38], [-9.64, 0.5, 47.81], [-7.36, 2.69, 47.44], [-11.53, 3.16, 47.54], [-9.58, 0.4, 46.24], [-8.63, 4.49, 46.08], [-11.41, 2.99, 45.87], [-9.02, 1.64, 45.4], [-10.94, 0.28, 45.4], [-7.55, 2.96, 45.08], [-10.72, 2.02, 44.06], [-9.28, 3.38, 43.67], [-7.36, 4.73, 43.66], [-6.86, 1.99, 43.41], [-9.69, 0.54, 42.91], [-8.76, 4.67, 42.86], [-6.75, 1.83, 41.81], [-10.93, 2.34, 41.75], [-8.64, 4.51, 41.25], [-11.36, 4.92, 40.97], [-8.13, 1.77, 40.98], [-9.91, 0.87, 40.64], [-7.91, 3.48, 39.56], [-11.6, 1.24, 39.22], [-9.69, 2.57, 39.21], [-9.18, 5.27, 38.94], [-6.89, 2.01, 38.44], [-11.07, 2.51, 38.38], [-9.07, 5.11, 37.33], [-8.13, 3.81, 37.28], [-10.96, 2.36, 36.78], [-8.55, 0.95, 36.5], [-10.45, 5.05, 36.5], [-7.11, 2.34, 36.16], [-10.23, 1.32, 35.08], [-8.79, 2.71, 34.75], [-6.89, 4.04, 34.74], [-11.5, 3.11, 34.46], [-9.21, 5.29, 33.96], [-8.27, 3.98, 33.91], [-11.39, 2.96, 32.86], [-10.45, 1.65, 32.81], [-8.18, 3.86, 32.3], [-10.86, 4.24, 32.02], [-7.66, 1.1, 32.04], [-9.44, 0.21, 31.65], [-7.47, 2.87, 30.66], [-11.11, 0.55, 30.22], [-9.24, 1.99, 30.28], [-8.54, 4.77, 29.87], [-11.6, 3.11, 29.57], [-10.59, 1.85, 29.4], [-8.6, 4.58, 28.23], [-7.71, 3.19, 28.18], [-10.41, 1.84, 27.83], [-7.98, 0.26, 27.07], [-10.11, 4.55, 27.79], [-11.68, 3.4, 27.39]], "relaxed_positions_A": [[-9.61, 2.34, 8.22], [-11.53, 1.2, 7.62], [-11.53, 0.0, 9.67], [-9.61, 4.08, 9.76], [-9.61, 2.7, 11.68], [-11.53, 1.34, 11.65], [-11.53, 0.0, 13.58], [-9.61, 4.08, 13.58], [-9.61, 2.72, 15.5], [-11.53, 1.36, 15.5], [-11.53, 0.0, 17.43], [-9.61, 4.08, 17.43], [-9.61, 2.72, 19.35], [-11.53, 1.36, 19.35], [-11.53, 5.4, 21.19], [-9.58, 4.08, 21.22], [-9.56, 2.69, 23.1], [-11.52, 1.45, 23.0], [-11.46, 5.21, 24.51], [-9.79, 3.79, 25.11], [-5.77, 2.34, 8.22], [-7.69, 1.2, 7.62], [-7.69, 0.0, 9.67], [-5.77, 4.08, 9.76], [-5.76, 2.7, 11.68], [-7.69, 1.34, 11.65], [-7.69, 0.0, 13.58], [-5.76, 4.08, 13.58], [-5.76, 2.72, 15.5], [-7.69, 1.36, 15.5], [-7.69, 0.0, 17.43], [-5.76, 4.08, 17.43], [-5.76, 2.72, 19.35], [-7.69, 1.36, 19.35], [-7.67, 0.0, 21.29], [-5.77, 4.05, 21.28], [-5.86, 2.69, 23.21], [-7.73, 1.25, 23.31], [-7.87, 5.08, 25.16], [-5.91, 3.81, 25.26], [-1.93, 2.34, 8.22], [-3.85, 1.2, 7.62], [-3.84, 0.0, 9.67], [-1.92, 4.08, 9.76], [-1.92, 2.7, 11.68], [-3.84, 1.34, 11.65], [-3.84, 0.0, 13.58], [-1.92, 4.08, 13.58], [-1.92, 2.72, 15.5], [-3.84, 1.36, 15.5], [-3.84, 0.0, 17.43], [-1.92, 4.08, 17.43], [-1.92, 2.72, 19.35], [-3.84, 1.36, 19.35], [-3.85, -0.0, 21.29], [-1.92, 4.06, 21.3], [-1.9, 2.72, 23.27], [-3.89, 1.37, 23.26], [-3.97, 5.06, 24.84], [-1.82, 4.18, 25.12], [-13.46, 2.34, 8.22], [-0.01, 1.2, 7.62], [-0.0, 0.0, 9.67], [-13.45, 4.08, 9.76], [-13.45, 2.7, 11.68], [-0.0, 1.34, 11.65], [0.0, 0.0, 13.58], [-13.45, 4.08, 13.58], [-13.45, 2.72, 15.5], [0.0, 1.36, 15.5], [0.0, 0.0, 17.43], [-13.45, 4.08, 17.43], [-13.45, 2.72, 19.35], [0.0, 1.36, 19.35], [-0.02, 0.03, 21.32], [-13.47, 4.1, 21.24], [-13.43, 2.8, 23.18], [-15.31, 1.42, 23.27], [-15.12, 0.01, 25.15], [-13.29, 4.04, 25.16], [-3.33, 2.43, 48.1], [-1.95, 3.78, 48.38], [-5.06, 1.58, 48.38], [-4.51, 4.12, 47.81], [-2.23, 0.88, 47.44], [-6.4, 1.34, 47.55], [-4.45, 4.02, 46.25], [-3.5, 2.68, 46.08], [-6.29, 1.18, 45.88], [-3.89, 5.26, 45.4], [-5.81, 3.9, 45.4], [-2.42, 1.15, 45.09], [-5.6, 0.2, 44.06], [-4.15, 1.57, 43.67], [-2.24, 2.92, 43.67], [-1.74, 0.18, 43.41], [-4.56, 4.16, 42.91], [-3.63, 2.86, 42.86], [-1.62, 0.02, 41.81], [-5.81, 0.53, 41.76], [-3.52, 2.7, 41.26], [-6.23, 3.11, 40.97], [-3.01, 5.39, 40.98], [-4.79, 4.49, 40.64], [-2.78, 1.66, 39.56], [-6.47, 4.86, 39.23], [-4.56, 0.76, 39.21], [-4.06, 3.46, 38.94], [-1.76, 0.2, 38.44], [-5.95, 0.7, 38.39], [-3.94, 3.3, 37.34], [-3.0, 1.99, 37.28], [-5.84, 0.54, 36.78], [-3.43, 4.58, 36.5], [-5.32, 3.24, 36.51], [-1.98, 0.53, 36.16], [-5.1, 4.94, 35.09], [-3.66, 0.9, 34.75], [-1.76, 2.23, 34.74], [-6.38, 1.3, 34.47], [-4.08, 3.48, 33.97], [-3.14, 2.17, 33.91], [-6.26, 1.14, 32.86], [-5.32, 5.27, 32.81], [-3.06, 2.01, 32.32], [-5.76, 2.45, 32.07], [-2.53, 4.7, 32.05], [-4.31, 3.8, 31.68], [-2.34, 1.01, 30.67], [-6.0, 4.19, 30.33], [-4.07, 0.06, 30.23], [-3.68, 2.67, 29.99], [-6.39, 1.4, 29.58], [-5.48, 0.01, 29.45], [-3.48, 2.61, 28.36], [-2.37, 1.41, 28.32], [-5.61, 5.28, 27.89], [-3.14, 4.08, 27.88], [-4.68, 2.19, 27.4], [-6.54, 1.7, 27.51], [-13.57, 0.62, 48.1], [-12.19, 1.97, 48.38], [-15.31, 5.21, 48.38], [-14.76, 2.31, 47.81], [-12.48, 4.5, 47.44], [-1.28, 4.97, 47.55], [-14.7, 2.21, 46.25], [-13.75, 0.86, 46.08], [-1.16, 4.8, 45.88], [-14.14, 3.45, 45.4], [-0.69, 2.09, 45.4], [-12.67, 4.78, 45.09], [-0.47, 3.83, 44.06], [-14.4, 5.19, 43.67], [-12.48, 1.11, 43.67], [-11.99, 3.8, 43.41], [-14.81, 2.35, 42.91], [-13.88, 1.05, 42.86], [-11.87, 3.64, 41.81], [-0.68, 4.15, 41.76], [-13.76, 0.89, 41.26], [-1.11, 1.3, 40.97], [-13.25, 3.58, 40.98], [-15.04, 2.68, 40.64], [-13.03, 5.29, 39.56], [-1.35, 3.05, 39.23], [-14.81, 4.38, 39.21], [-14.3, 1.64, 38.94], [-12.01, 3.82, 38.44], [-0.82, 4.32, 38.39], [-14.19, 1.49, 37.34], [-13.25, 0.18, 37.28], [-0.71, 4.17, 36.78], [-13.67, 2.76, 36.5], [-0.2, 1.43, 36.51], [-12.23, 4.15, 36.16], [-15.35, 3.13, 35.09], [-13.91, 4.52, 34.75], [-12.01, 0.41, 34.74], [-1.25, 4.92, 34.47], [-14.33, 1.67, 33.97], [-13.39, 0.36, 33.91], [-1.14, 4.77, 32.86], [-0.2, 3.46, 32.81], [-13.28, 0.21, 32.29], [-0.63, 0.64, 32.08], [-12.78, 2.89, 32.06], [-14.54, 1.98, 31.66], [-12.57, 4.62, 30.58], [-0.94, 2.42, 30.4], [-14.32, 3.67, 30.31], [-13.99, 0.94, 29.79], [-1.19, 5.01, 29.67], [-0.33, 3.62, 29.52], [-13.77, 0.76, 28.15], [-12.87, 4.84, 28.27], [-0.35, 3.49, 27.95], [-13.04, 1.96, 27.44], [-15.07, 0.55, 27.08], [-1.55, 5.12, 27.61], [-8.45, 4.25, 48.1], [-7.07, 0.16, 48.38], [-10.18, 3.4, 48.38], [-9.64, 0.5, 47.81], [-7.35, 2.69, 47.44], [-11.52, 3.15, 47.55], [-9.58, 0.4, 46.25], [-8.63, 4.49, 46.08], [-11.41, 2.99, 45.88], [-9.01, 1.63, 45.4], [-10.93, 0.28, 45.4], [-7.55, 2.96, 45.09], [-10.72, 2.01, 44.06], [-9.27, 3.38, 43.67], [-7.36, 4.73, 43.67], [-6.86, 1.99, 43.41], [-9.69, 0.54, 42.91], [-8.75, 4.67, 42.86], [-6.75, 1.83, 41.81], [-10.93, 2.34, 41.76], [-8.64, 4.51, 41.26], [-11.35, 4.92, 40.97], [-8.13, 1.77, 40.98], [-9.91, 0.87, 40.64], [-7.91, 3.47, 39.56], [-11.59, 1.24, 39.23], [-9.69, 2.57, 39.21], [-9.18, 5.27, 38.94], [-6.88, 2.01, 38.44], [-11.07, 2.51, 38.39], [-9.07, 5.11, 37.34], [-8.13, 3.81, 37.28], [-10.96, 2.36, 36.78], [-8.55, 0.95, 36.5], [-10.45, 5.05, 36.51], [-7.11, 2.34, 36.16], [-10.23, 1.32, 35.09], [-8.79, 2.71, 34.75], [-6.88, 4.04, 34.74], [-11.5, 3.11, 34.47], [-9.2, 5.29, 33.97], [-8.27, 3.98, 33.91], [-11.39, 2.96, 32.86], [-10.45, 1.65, 32.81], [-8.17, 3.85, 32.3], [-10.85, 4.24, 32.02], [-7.66, 1.1, 32.04], [-9.44, 0.21, 31.65], [-7.47, 2.87, 30.66], [-11.11, 0.55, 30.22], [-9.24, 2.0, 30.29], [-8.53, 4.78, 29.87], [-11.6, 3.1, 29.58], [-10.59, 1.85, 29.41], [-8.6, 4.58, 28.23], [-7.71, 3.2, 28.19], [-10.4, 1.84, 27.83], [-7.98, 0.26, 27.08], [-10.11, 4.56, 27.8], [-11.68, 3.4, 27.39]], "largest_force_eV_per_A": 0.037}, "notes_on_the_results": {"warnings": ["In the slab of HfSiO₄, the elements' potentials have shifted from the bulk's by amounts that differ by 0.36 eV, and their mean places its edges."]}, "run_times": ["structure search with the learned potential PET-MAD and D3 (260 atoms): 1,070 s on 16 vCPUs (AMD EPYC).", "r²SCAN+rVV10 potentials and edges of a bulk crystal in our DFT code, 2 runs (2 to 12 atoms): 3 to 7 s each on 16 vCPUs (AMD EPYC).", "HSE06 band edges of a bulk crystal in our DFT code, 2 runs (2 to 12 atoms): 8 to 29 s each on 16 vCPUs (Intel Xeon).", "r²SCAN+rVV10 relaxation of a slab in our DFT code, 3 runs (80 to 260 atoms): 43 to 1,164 s each on 16 vCPUs (Intel Xeon).", "r²SCAN+rVV10 single point of a slab in our DFT code, 3 runs (80 to 260 atoms): 41 to 444 s each on 16 vCPUs (Intel Xeon)."]}